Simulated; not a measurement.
{"formula": "AlPSe4", "space_group": "I222", "property": "Bader charges", "method": {"name": "r²SCAN+rVV10, with Bader's analysis of the density", "program": "our DFT code", "known_error": "In our tests on over 100 crystals, our DFT code's and VASP's mean charges of an element differed by 0.01 e in the median, and by about 0.3 e at most, in perchlorates, where our DFT code's match a calculation with all the electrons."}, "notes": ["A Bader charge is not an oxidation state: in a salt it's usually smaller, and in an alloy it also counts how the atoms share the space.", "Our own script averages the atoms' charges, and gives any maximum of the density on a bond between two like atoms of a non-metal or metalloid to those atoms.", "The remaining notes are on the crystal's structure and ground state.", "The gap in r²SCAN+rVV10 is typically 20 to 30% too narrow, by our tests."], "caution": "The crystal's structure or ground state is in some doubt; see the notes after the results.", "values": {"mean_charges_e": {"Al": 2.24, "P": 0.51, "Se": -0.69}, "mean_basin_volumes_Å3": {"Al": 6.2, "P": 14.8, "Se": 36.6}}, "structure": {"cell": {"a": 5.965, "b": 6.012, "c": 9.348}, "sites": [["Al", "2a", 0, 0, 0], ["P", "2b", 0.5, 0, 0], ["Se", "8k", 0.2274, 0.287, 0.371]], "relaxed_in": "r²SCAN+rVV10", "starting_structure": "a guess, made by putting other elements into another crystal's structure, and relaxing or resizing it with learned potentials"}, "ground_state": {"method": "r²SCAN+rVV10", "program": "our DFT code", "energy_above_hull_meV_per_atom": 18, "magnetic_order": "none"}, "notes_on_the_results": {"notes": ["The remaining notes are on the crystal's structure and ground state.", "The crystal lies 18 meV per atom above another structure of this formula, one built by analogy with a form of AlPS₄, in space group P-42c."]}, "run_times": {"this_property": ["Our DFT code, r²SCAN+rVV10 single point with Bader charges (6 atoms, 245 k-points): 29 s on 4 vCPUs (AMD EPYC)."]}}